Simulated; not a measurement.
{"formula": "Sc5Zr2", "space_group": "C2/c", "property": "magnetic ground state among collinear orders", "method": {"name": "r²SCAN", "program": "dft", "known_error": "On metals with no moment on V to Ni or in an f shell in our tests, it told rightly whether a magnet has a net moment or is an antiferromagnet in 4 of 7, gave moments to 7 of 18 that have no magnetic order, and made weak magnets' moments several times too large."}, "notes": ["The moments are spins alone, and a site's is that within a sphere whose radius is about 0.4 of its atom's shortest bond.", "A label such as Sc2 counts that element's sites, in the structure's order."], "caution": "Some of these results are doubtful; see the notes after them.", "structure": {"cell": {"a": 14.315, "b": 5.718, "c": 8.357, "beta": 95.43}, "sites": [["Sc", "4e", 0, 0.1617, 0.25], ["Sc", "8f", 0.1397, 0.1661, 0.9609], ["Sc", "8f", 0.2164, 0.3313, 0.3256], ["Zr", "8f", 0.0682, 0.3352, 0.605]], "relaxed_in": "r²SCAN", "starting_structure": "a guess, made by putting other elements into another crystal's structure, and relaxing or resizing it with learned potentials"}, "values": {"magnetic_order": "antiferromagnetic", "kind_of_order_is_decided_in_this_method": false, "net_moment_μB_per_formula_unit": 0.0, "site_moments_μB": {"Sc2": [0.13, -0.13], "Sc3": [0.23, -0.23], "Zr": [0.26, -0.26]}, "list_of_orders": [{"order": "parallel spins (0.3 μB on Sc and 0.1 μB on Zr)", "energy_meV_per_magnetic_atom": 0}, {"order": "spins opposed in none of the Sc2–Zr pairs at 3.12 Å, all of the Zr–Zr pairs at 3.12 Å, none of the Sc3–Sc3 pairs at 3.19 Å, all of the Sc2–Zr pairs at 3.20 Å and all of the Sc3–Sc3 pairs at 6.17 Å", "energy_meV_per_magnetic_atom": 1.1}, {"order": "spins opposed in all of the Sc3–Sc3 pairs at 3.19 Å and none at 6.17 Å (0.1 μB on Zr)", "energy_meV_per_magnetic_atom": 6.5}, {"order": "spins opposed in all of the Sc2–Zr pairs at 3.12 Å, all of the Zr–Zr pairs at 3.12 Å and all of the Sc2–Zr pairs at 3.20 Å (0.1 μB on Zr)", "energy_meV_per_magnetic_atom": 9.7}]}, "ground_state": {"method": "r²SCAN", "program": "dft", "energy_above_hull_meV_per_atom": 15}, "notes_on_the_results": {"notes": ["By their coarse meshes of k-points, the list's energies can be several meV off.", "The magnetic order is undecided, since the lowest states are too close to rank with confidence. One of them has a net moment of 2.2 μB per formula unit, and the values are for another. Spins are opposed in all of the Zr–Zr pairs at 3.13 Å and in all of the Sc3–Zr pairs at 3.23 Å. DFT often gives a metal weak moments that the real one lacks, so this one's may not be real.", "This is the lowest state found from 17 collinear starts. The list's distances and energies, per magnetic atom, are from rougher runs with fewer k-points, on the structure relaxed from parallel spins. The order that ends lowest has all of Zr–Zr at 3.12 Å, none of Sc3–Sc3 at 3.19 Å and all at 6.17 Å opposed. With the two compared states relaxed and with the full k-points, this state lies 1.1 meV per magnetic atom below parallel spins. The list leaves out further states, from +8.4 up. The atoms that count as magnetic here are 2/5 of the Sc and all of the Zr."]}}